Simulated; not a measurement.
{"formula": "Zr6Ge2B", "space_group": "P-62m", "property": "Bader charges", "method": {"name": "r²SCAN, with Bader's analysis of the density", "program": "our DFT code", "known_error": "In our tests on over 100 crystals, our DFT code's and VASP's mean charges of an element differed by 0.01 e in the median, and by about 0.3 e at most, in perchlorates, where our DFT code's match a calculation with all the electrons."}, "notes": ["Sites are numbered by element in the order of the structure's list, and are given only where an element's atoms differ by 0.05 e or more.", "A Bader charge is not an oxidation state: in a salt it's usually smaller, and in an alloy it also counts how the atoms share the space.", "Our own script averages the atoms' charges, and gives any maximum of the density on a bond between two like atoms of a non-metal or metalloid to those atoms.", "Electrons between the atoms, as in an electride, count as an atom's unless the density has a maximum there."], "structure": {"cell": {"a": 7.384, "c": 3.638}, "sites": [["Zr", "3f", 0.2382, 0, 0], ["Zr", "3g", 0.5956, 0, 0.5], ["Ge", "2c", "1/3", "2/3", 0], ["B", "1b", 0, 0, 0.5]], "relaxed_in": "r²SCAN", "starting_structure": "a guess, made by putting other elements into another crystal's structure, and relaxing or resizing it with learned potentials"}, "values": {"mean_charges_e": {"Zr": 0.98, "Ge": -1.89, "B": -2.08}, "charges_of_unlike_sites_e": {"Zr1": 0.92, "Zr2": 1.03}, "mean_basin_volumes_Å3": {"Zr": 17.3, "Ge": 25.2, "B": 17.3}}, "ground_state": {"method": "r²SCAN", "program": "our DFT code", "energy_above_hull_meV_per_atom": 39, "magnetic_order": "none"}, "run_times": {"this_property": ["Our DFT code, r²SCAN single point with Bader charges (9 atoms, 686 k-points): 28 s on 4 vCPUs (AMD EPYC)."]}}